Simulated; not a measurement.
{"formula": "CsOsP", "space_group": "P4/nmm", "property": "magnetic ground state among collinear orders", "method": {"name": "r²SCAN+rVV10", "program": "dft", "known_error": "On metals with no moment on V to Ni or in an f shell in our tests, it told rightly whether a magnet has a net moment or is an antiferromagnet in 4 of 7, gave moments to 7 of 18 that have no magnetic order, and made weak magnets' moments several times too large. Its competing phases and elements may have used any of our builds. Put on one zero, their energies agreed within 0.13 meV per atom in nine of ten, but about one magnetic run in fifty ended in another state."}, "notes": ["The values with spin–orbit coupling rest on a further run, with no atom moved and the spins started along c. All the others leave it out.", "The polarisation is averaged over about 0.1 eV."], "caution": "Some of these results are doubtful; see the notes after them.", "values": {"magnetic_order": "ferromagnetic", "kind_of_order_is_decided_in_this_method": false, "net_moment_μB_per_formula_unit": 0.16, "magnetisation_T": 0.02, "spin_polarisation_at_fermi_level_percent": 5, "with_spin_orbit": {"net_spin_moment_μB_per_formula_unit": 0.19}, "without_it_on_the_same_k_points": {"net_spin_moment_μB_per_formula_unit": 0.19}, "list_of_orders": [{"order": "parallel spins", "energy_meV_per_magnetic_atom": -7.4}, {"order": "no moments", "energy_meV_per_magnetic_atom": 0}]}, "structure": {"origin_choice": 2, "cell": {"a": 4.013, "c": 12.048}, "sites": [["Cs", "2c", 0.25, 0.25, 0.2712], ["Os", "2a", 0.75, 0.25, 0], ["P", "2c", 0.25, 0.25, 0.9001]], "relaxed_in": "r²SCAN+rVV10", "starting_structure": "a guess, made by putting other elements into another crystal's structure, and relaxing or resizing it with learned potentials"}, "ground_state": {"method": "r²SCAN+rVV10", "program": "dft", "energy_above_hull_meV_per_atom": 0}, "notes_on_the_results": {"notes": ["By their coarse meshes of k-points, the list's energies can be several meV off.", "The magnetic order is undecided, since a rougher run with opposed spins, which are slight within the atomic spheres, ended near or below parallel spins and wasn't followed up. The values are for the lowest of the other states. The moment lies between the atoms. DFT often gives a metal weak moments that the real one lacks, so this one's may not be real.", "No state is clearly lower than this one, of those found from seven collinear starts. The list's distances and energies, per Cs, are from rougher runs with fewer k-points, on the structure relaxed from parallel spins. With the two compared states relaxed and with the full k-points, the best other state lies 5.1 meV per Cs higher. Most of the moment lies outside the spheres of the atoms that count as magnetic, so these energies aren't couplings between those atoms' spins. One rougher run, whose opposed spins are slight within the atomic spheres, ended 1.0 meV per Cs above parallel spins, and isn't counted among the other states. So parallel spins may lead by less or not at all."]}}